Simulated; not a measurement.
{"material": "P4/nmm WO₃(001) on P-42₁m AgYTe₂(001)", "family": "junctions of semiconductors and insulators", "design": {"substrate": "AgYTe2", "film": "WO3", "fit": 1}, "method": "One abrupt interface between two stoichiometric slabs in vacuum, at 0 K, with the film strained to the substrate. Indices are on the axes of each space group's standard setting. Each crystal was relaxed beforehand in r²SCAN+rVV10 in VASP. The learned potential PET-MAD ranked its faces and endings, and with D3 chose the arrangement, and but for magnetic metals and some other magnets set the film's thinning and inner displacements and each slab's far face, which DFT holds as they are. r²SCAN+rVV10 in our DFT code (PAW, 480 eV, dipole correction) relaxed up to 6 Å on each side of the interface, and the same atoms of each slab alone, for up to three pairs of endings. The values are those of the pair with the highest work of separation less the cost of its two cuts, which is the potential's less what the bare slabs gain in DFT. Band edges are those of the unstrained bulk crystals in HSE06, plus any spin–orbit shift from r²SCAN in VASP, lined up by the atoms' potentials in each slab's middle, and followed to the interface along any field there.", "check_against_measurements": {"summary": "The valence offsets were compared with published measurements on 103 pairs, whatever face was measured, and the conduction offsets on 40, many of them derived from measured gaps. They were 0.91 and 0.93 eV off (root mean square). Half of the valence offsets were within 0.38 eV, but 19 missed by over 1 eV, and the worst by 3.9 eV. Sorted afterwards, those with a face that is said to be made neutral by a partly filled plane, or with a warning of a field, did no better than predicting no change, and those with a gap of over 6 eV were about 1.2 eV off. The work and the dipole are unchecked. About a fifth of the library was added after this comparison: most of its magnets, ordered alloys and semimetals, every crystal of over 24 atoms, and those with Pr, Nd or a noble gas.", "properties": {"valence offset": {"bar": "missed, with a mean error in a change of 0.92 eV, against a bar of 0.35 and 1.76 for predicting no change", "least_change_taken_as_resolved": "0.95 eV"}, "conduction offset": {"bar": "missed, with a mean error in a change of 0.70 eV, against a bar of 0.35 and 1.42 for predicting no change", "least_change_taken_as_resolved": "0.95 eV"}}}, "warnings": ["Nothing tests how far the two crystals would react in time, or whether this interface could be grown. Other faces, endings or oxygen contents can give very different values."], "caution": "Some of these results are doubtful; see the notes after them.", "substrate": {"formula": "AgYTe2", "space_group": "P-42_1m", "lattice_lengths_A": [7.124, 7.124, 4.634], "face": "(001)", "cells_in_the_ending": 1, "outer_planes_before_relaxing": "Te₂, Y at 0.4 Å, Ag₂ at 1.3 Å, Y at 2.3 Å", "on_the_relaxed_bare_face": "each element's outermost atom lies at a depth of 0.0 Å for Te, 0.9 Å for Y and 1.4 Å for Ag", "hse06_gap_eV": 1.44, "r2scan_rvv10_gap_without_spin_orbit_coupling_eV": 1.08, "spin_orbit_coupling_included": true, "bare_ionisation_energy_eV": 5.09, "bare_electron_affinity_eV": 3.65}, "film": {"formula": "WO3", "space_group": "P4/nmm", "lattice_lengths_A": [5.302, 5.302, 3.92], "face": "(001)", "cells_in_the_ending": 1, "outer_planes_before_relaxing": "O, WO₄ at 2.0 Å, W at 2.3 Å (the cut goes through a plane of O₂, and leaves it partly filled, with O)", "on_the_relaxed_bare_face": "each element's outermost atom lies at a depth of 0.0 Å for O and 1.7 Å for W", "note": "The lattice lengths are the unstrained crystal's, and the bare levels the strained film's.", "hse06_gap_eV": 1.66, "r2scan_rvv10_gap_without_spin_orbit_coupling_eV": 0.94, "spin_orbit_coupling_included": true, "bare_ionisation_energy_eV": 9.1, "bare_electron_affinity_eV": 7.43}, "fit": "2 cells of WO₃(001) on 1 of AgYTe₂(001), with [1-10] along [100], in 50.8 Å² and 136 atoms; the film is strained by −5.0% and −5.0% in the plane and +4.7% along its normal", "values": {"valence_offset_eV": -2.1, "conduction_offset_eV": -1.88, "work_of_separation_J_per_m2": 0.9, "shortest_distance_across_A": 2.37, "interface_dipole_eV": 1.91, "alignment": "a broken gap (type III), with the lower conduction edge in WO₃ and the higher valence edge in AgYTe₂"}, "standard_errors": {"valence_offset_eV": 0.2, "conduction_offset_eV": 0.2, "interface_dipole_eV": 0.2}, "definitions": {"valence_offset_eV": "The film's valence edge less the substrate's.", "conduction_offset_eV": "The film's conduction edge less the substrate's.", "work_of_separation_J_per_m2": "The energy to part the interface into two relaxed slabs, with the film still strained.", "shortest_distance_across_A": "The shortest distance between an atom of the substrate and one of the film.", "interface_dipole_eV": "How far joining raises the film's levels against the substrate's, from where a common vacuum level puts them.", "standard_errors": "Rough allowances for tied endings, a field in a slab, charge in r²SCAN's bands or a semimetal's gap on the k-mesh. They aren't statistical, and leave out the method's own error."}, "search": ["the learned potential PET-MAD, with D3's dispersion, relaxed 32 placings, and has a work of separation of 0.97 J/m² for this one", "AgYTe₂ ends, before relaxing and in one cell of its face, in Te₂, Y at 0.4 Å, Ag₂ at 1.3 Å, Y at 2.3 Å", "WO₃ ends, before relaxing and in one cell of its face, in O, WO₄ at 2.0 Å, W at 2.3 Å (the cut goes through a plane of O₂, and leaves it partly filled, with O)"], "other_endings": [], "bonding": "shortest distance across 2.37 Å (O–Y, the film's atom first); contacts within 1.17 times their covalent radii and 0.7 Å of both atoms' shortest: O–Y 3.9 per nm² at 2.37 Å, W–Te 3.9 per nm² at 3.43 Å", "structure": {"cell_A": [[7.124, 0.0, 0.0], [0.0, 7.124, 0.0], [0.0, 0.0, 60.48]], "symbols": "Te Te Y Ag Ag Y Te Te Te Te Y Ag Ag Y Te Te Te Te Y Ag Ag Y Te Te Te Te Y Ag Ag Y Te Te Te Te Y Ag Ag Y Te Te O W O O O O W O O W O O O O W O O W O O O O W O O W O O O O W O O W O O O O W O O W O O O O W O O W O O O O W O O W O O O O W O O W O O O O W O O W O O O O W O O W O O O O W O O W O O O O W O", "substrate_atoms": 40, "positions_from_the_learned_potential_A": [[2.02, 1.55, 6.77], [5.11, 5.59, 6.77], [7.12, 3.57, 7.63], [0.0, 0.0, 8.13], [3.56, 3.57, 8.12], [3.56, 0.0, 8.93], [1.51, 5.08, 9.6], [5.61, 2.05, 9.6], [2.12, 1.44, 11.46], [5.0, 5.68, 11.46], [0.0, 3.56, 11.85], [0.0, 0.0, 12.79], [3.56, 3.56, 12.79], [3.56, 0.0, 13.72], [1.44, 5.0, 14.11], [5.68, 2.12, 14.11], [2.12, 1.44, 16.1], [5.0, 5.68, 16.1], [0.0, 3.56, 16.48], [0.0, 0.0, 17.42], [3.56, 3.56, 17.42], [3.56, 0.0, 18.36], [1.44, 5.0, 18.75], [5.68, 2.12, 18.75], [2.12, 1.44, 20.73], [5.0, 5.68, 20.73], [0.0, 3.56, 21.12], [0.0, 0.0, 22.05], [3.56, 3.56, 22.05], [3.56, 0.0, 22.99], [1.44, 5.0, 23.32], [5.68, 2.12, 23.32], [2.12, 1.45, 25.28], [5.02, 5.68, 25.28], [7.12, 3.56, 25.76], [0.01, 7.12, 26.59], [3.57, 3.56, 26.59], [3.56, 7.12, 27.65], [1.47, 5.03, 27.89], [5.67, 2.09, 27.89], [5.36, 1.79, 53.71], [5.35, 1.78, 52.03], [2.19, 0.03, 51.63], [3.54, 2.18, 51.64], [4.95, 7.1, 51.64], [3.6, 4.94, 51.64], [1.79, 1.78, 51.12], [5.35, 1.79, 49.53], [1.79, 1.79, 49.41], [5.35, 1.78, 47.81], [2.18, 0.0, 47.38], [3.57, 2.17, 47.39], [4.97, 0.0, 47.39], [3.57, 4.96, 47.39], [1.79, 1.78, 46.96], [5.35, 1.79, 45.41], [1.8, 1.78, 45.26], [5.35, 1.78, 43.71], [2.18, 0.0, 43.28], [3.57, 2.17, 43.29], [4.97, 0.0, 43.28], [3.57, 4.96, 43.28], [1.79, 1.78, 42.86], [5.35, 1.79, 41.3], [1.8, 1.78, 41.16], [5.35, 1.78, 39.6], [2.18, 0.0, 39.17], [3.57, 2.17, 39.18], [4.97, 0.0, 39.18], [3.57, 4.96, 39.18], [1.79, 1.78, 38.75], [5.35, 1.79, 37.2], [1.8, 1.78, 37.05], [5.35, 1.78, 35.5], [2.18, 0.0, 35.07], [3.57, 2.17, 35.08], [4.97, 0.0, 35.07], [3.57, 4.96, 35.07], [1.78, 1.79, 34.63], [5.52, 1.93, 33.06], [1.76, 1.81, 32.89], [5.45, 1.87, 31.35], [2.21, 7.05, 31.08], [3.63, 2.22, 31.02], [4.93, 0.08, 31.08], [3.51, 4.91, 31.03], [1.89, 1.69, 30.61], [2.18, 1.42, 28.89], [1.79, 5.36, 53.71], [1.79, 5.35, 52.03], [5.76, 3.59, 51.63], [7.1, 5.75, 51.64], [1.39, 3.53, 51.64], [0.04, 1.38, 51.64], [5.35, 5.34, 51.12], [1.79, 5.35, 49.53], [5.35, 5.35, 49.41], [1.79, 5.35, 47.81], [5.74, 3.57, 47.38], [0.01, 5.73, 47.39], [1.4, 3.57, 47.39], [0.01, 1.4, 47.39], [5.35, 5.34, 46.96], [1.79, 5.35, 45.41], [5.36, 5.34, 45.26], [1.79, 5.35, 43.71], [5.74, 3.57, 43.28], [0.01, 5.73, 43.29], [1.4, 3.57, 43.28], [0.01, 1.4, 43.28], [5.35, 5.34, 42.86], [1.79, 5.35, 41.3], [5.36, 5.34, 41.16], [1.79, 5.35, 39.6], [5.74, 3.57, 39.17], [0.01, 5.73, 39.18], [1.4, 3.57, 39.18], [0.01, 1.4, 39.18], [5.35, 5.34, 38.75], [1.79, 5.35, 37.2], [5.36, 5.34, 37.05], [1.79, 5.35, 35.5], [5.74, 3.57, 35.07], [0.01, 5.73, 35.08], [1.4, 3.57, 35.07], [0.01, 1.4, 35.07], [5.35, 5.34, 34.63], [1.61, 5.2, 33.06], [5.38, 5.32, 32.89], [1.69, 5.26, 31.35], [5.76, 3.62, 30.78], [7.11, 5.76, 30.8], [1.38, 3.51, 30.78], [0.03, 1.36, 30.8], [5.24, 5.44, 30.6], [4.95, 5.71, 28.89]], "relaxed_positions_A": [[2.02, 1.55, 6.77], [5.11, 5.59, 6.77], [7.12, 3.57, 7.63], [0.0, 0.0, 8.13], [3.56, 3.57, 8.12], [3.56, 0.0, 8.93], [1.51, 5.08, 9.6], [5.61, 2.05, 9.6], [2.12, 1.44, 11.46], [5.0, 5.68, 11.46], [0.0, 3.56, 11.85], [0.0, 0.0, 12.79], [3.56, 3.56, 12.79], [3.56, 0.0, 13.72], [1.44, 5.0, 14.11], [5.68, 2.12, 14.11], [2.12, 1.44, 16.1], [5.0, 5.68, 16.1], [0.0, 3.56, 16.48], [0.0, 0.0, 17.42], [3.56, 3.56, 17.42], [3.56, 0.0, 18.36], [1.44, 5.0, 18.75], [5.68, 2.12, 18.75], [2.12, 1.44, 20.73], [5.0, 5.68, 20.73], [0.0, 3.56, 21.12], [0.0, 0.0, 22.05], [3.56, 3.56, 22.05], [3.56, 0.0, 22.99], [1.44, 5.0, 23.38], [5.69, 2.13, 23.38], [2.11, 1.45, 25.3], [5.01, 5.68, 25.3], [7.13, 3.56, 25.77], [0.0, 7.12, 26.64], [3.57, 3.56, 26.64], [3.56, 7.12, 27.61], [1.47, 5.03, 27.94], [5.66, 2.09, 27.94], [5.35, 1.79, 53.69], [5.35, 1.78, 52.01], [2.19, 0.03, 51.61], [3.54, 2.18, 51.62], [4.95, 7.1, 51.62], [3.6, 4.94, 51.62], [1.79, 1.78, 51.11], [5.35, 1.79, 49.51], [1.79, 1.79, 49.39], [5.35, 1.78, 47.79], [2.17, 0.0, 47.36], [3.57, 2.17, 47.37], [4.96, 0.0, 47.37], [3.57, 4.96, 47.37], [1.78, 1.78, 46.94], [5.35, 1.78, 45.39], [1.8, 1.78, 45.24], [5.35, 1.78, 43.69], [2.17, 0.0, 43.26], [3.57, 2.17, 43.27], [4.96, 0.0, 43.26], [3.57, 4.96, 43.26], [1.78, 1.78, 42.84], [5.35, 1.78, 41.28], [1.8, 1.78, 41.14], [5.35, 1.78, 39.58], [2.17, 0.0, 39.15], [3.57, 2.17, 39.16], [4.96, 0.0, 39.16], [3.57, 4.96, 39.16], [1.78, 1.78, 38.73], [5.35, 1.78, 37.18], [1.8, 1.78, 37.03], [5.35, 1.78, 35.48], [2.17, 0.0, 35.05], [3.57, 2.17, 35.06], [4.96, 0.0, 35.05], [3.57, 4.96, 35.05], [1.78, 1.79, 34.65], [5.51, 1.93, 33.07], [1.76, 1.81, 32.91], [5.45, 1.87, 31.36], [2.23, 7.05, 31.1], [3.62, 2.25, 31.03], [4.9, 0.08, 31.1], [3.51, 4.88, 31.03], [1.89, 1.69, 30.61], [2.17, 1.42, 28.9], [1.79, 5.36, 53.69], [1.79, 5.34, 52.01], [5.75, 3.59, 51.61], [7.1, 5.74, 51.62], [1.39, 3.53, 51.62], [0.04, 1.38, 51.62], [5.35, 5.34, 51.11], [1.79, 5.35, 49.51], [5.35, 5.35, 49.39], [1.78, 5.35, 47.79], [5.74, 3.56, 47.36], [0.01, 5.73, 47.37], [1.4, 3.56, 47.37], [0.01, 1.4, 47.37], [5.35, 5.34, 46.94], [1.78, 5.35, 45.39], [5.36, 5.34, 45.24], [1.78, 5.35, 43.69], [5.74, 3.56, 43.26], [0.01, 5.73, 43.27], [1.4, 3.56, 43.26], [0.01, 1.4, 43.26], [5.35, 5.34, 42.84], [1.78, 5.35, 41.28], [5.36, 5.34, 41.14], [1.78, 5.35, 39.58], [5.74, 3.56, 39.15], [0.01, 5.73, 39.16], [1.4, 3.56, 39.16], [0.01, 1.4, 39.16], [5.35, 5.34, 38.73], [1.78, 5.35, 37.18], [5.36, 5.34, 37.03], [1.78, 5.35, 35.48], [5.74, 3.56, 35.05], [0.01, 5.73, 35.06], [1.4, 3.56, 35.05], [0.01, 1.4, 35.05], [5.35, 5.34, 34.65], [1.62, 5.2, 33.07], [5.37, 5.33, 32.91], [1.68, 5.25, 31.35], [5.78, 3.63, 30.8], [7.1, 5.79, 30.83], [1.35, 3.5, 30.8], [0.03, 1.33, 30.83], [5.24, 5.44, 30.61], [4.96, 5.71, 28.9]], "largest_force_eV_per_A": 0.051}, "notes_on_the_results": {"warnings": ["In the slab of WO₃, the elements' potentials have shifted from the bulk's by amounts that differ by 0.46 eV, and their mean places its edges.", "WO₃'s bare levels, and so the dipole, are those of its partly filled plane, and may be far from a real surface's. So may the line-up, where the crystals hardly bond.", "In r²SCAN's narrower gaps the two crystals' bands overlap, so charge that passes between them may make the offsets too small.", "In the joined cell, through much of the slab of WO₃, some distances between neighbours have changed by about 0.8 Å beyond any strain, so it may no longer have the structure that is named."]}, "run_times": ["structure search with the learned potential PET-MAD and D3 (136 atoms): 260 s on 16 vCPUs (Intel Xeon).", "r²SCAN+rVV10 potentials and edges of a bulk crystal in our DFT code, 2 runs (8 atoms): 6 to 8 s each on 16 vCPUs (AMD EPYC, Intel Xeon).", "HSE06 band edges of a bulk crystal in our DFT code, 2 runs (8 atoms): 5 to 19 s each on 16 vCPUs (AMD EPYC).", "r²SCAN+rVV10 relaxation of a slab in our DFT code, 3 runs (40 to 136 atoms): 104 to 313 s each on 16 vCPUs (AMD EPYC, Intel Xeon).", "r²SCAN+rVV10 single point of a slab in our DFT code, 3 runs (40 to 136 atoms): 27 to 672 s each on 16 vCPUs (AMD EPYC)."]}